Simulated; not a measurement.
{"series": "Thermal ALD on Cu(111) with Si2H6", "what_changes": "the metal's precursor", "about": "These values are gathered from the members' own records, and the series may have further members that aren't given here. A pair of members is compared in the methods that have both. The methods disagree on it if two put it in opposite orders, each by more than any stated margin, and it's otherwise too close to tell if one is within that margin. Signs are counted likewise. A percentage is null where the mean size is within the margin. Agreement between methods doesn't show that they're right.", "quantities": [{"quantity": "the lowest temperature at which the film grows, limited or not, in K", "methods_and_checks": ["Our own mean-field simulations of thermal ALD on one face of the film, every 25 °C from 50 to 650 °C, with rate constants from plane-wave DFT: rev-vdW-DF2's structures and vibrations, and each functional's single points. Doses are 10 Pa of the precursor for 2 s and 100 Pa of each co-reactant for 10 s. optB88-vdW is close kin to rev-vdW-DF2, and RPBE has no dispersion, which can give a molecule a false barrier to landing. The model has only the film's own surface and buries free carbon only where a quantity says so, so it can miss the decomposition that ends a real window. It assumes that by-products never return, so that an uphill cycle can run, that a dose of Si or B limits itself, and that just one layer of a compound film can react in a cycle, and mixes freely. It also assumes that H and a co-reactant's own species don't crowd the precursor's, though in DFT's layers they do. Many windows rest on that, so a note gives rev-vdW-DF2's value with shared crowding where it differs. Each cycle has its own list of steps, whose choice can change a carbon-bearing precursor's growth hundreds of times, and decide whether there is any. A full layer can jam, since a step's products need their whole size in it, which can give a false lack of growth. Growth can be very sensitive to those sizes: making one residue 7% smaller cut one cycle's a hundredfold, and giving fragments that differ only in H their own sizes, in place of one, moved some onsets by over 200 K, in several functionals alike. Growth counts as the film's where it's near its composition, the precursor doesn't go on depositing with its residues, and no one foreign solid stays favoured, with over one atom a nm² of its foreign elements on the face, through all the doses (in unlimited growth, the precursor's) of the last cycle, or of most of the last ones where they swing. One usually is after some dose, so a real film may be impure. Growth doesn't count as self-limited where a longer dose of the precursor, or of a co-reactant with Al or Zn, was found to raise the deposit steeply, to several layers. All four functionals put every checked deposition from a halide, a carbonyl or RuO4 too far uphill, by about half of its enthalpy's mean size, so a lack of growth, or etching, may be false even where they agree. This model missed our pass mark against published processes (70% of each outcome right, and temperatures within 50 K, better than guessing their median and 75% in order). So did an earlier version, whose cases guided its changes. It ran at its own doses, on flat faces, and is fitted to no case, but wasn't built blind to any. Growth counted, self-limited or not, at any temperature that the paper tried, unless one foreign solid stayed favoured. The figures are rev-vdW-DF2's. Its new cases are too few for a pass. Of 6 processes that grew the metal, it grew it in 3, but all of those are just old cases with one more dose. In 6 that grew an oxide or a nitride, it grew no metal, but nothing else either. For 7 precursors, its temperatures of decomposition were a mean 219 K from the published ones (42% of the absolute temperature; +162 K with its sign), or 120 K (23%; +40 K) if their carbon can become graphite, against 85 K for guessing their median. Many of the published ones are only upper bounds, and one is disputed. On the old cases, which are no test of the changes, it grew the metal in 19 of the 24 that did (RPBE in 4, and rev-vdW-DF2 in 2 if every adsorbate crowds every other), and wrongly in 3 of the 11 that didn't. It was off by 78 K (16%; +58 K) in 18 lowest reported temperatures of growth, against 47 K for guessing, and by 267 K (50%; +255 K) in 8 of decomposition, or 126 K (24%; +37 K) with graphite, against 86 K. Temperatures outside 50 to 650 °C count as those ends, and without graphite 9 of the 15 precursors didn't decompose below 650 °C. Most of the processes that grew the metal burn the ligands of Ru, Rh or Ir, and none confirms the model's growth from a chloride, or of a silicide or an aluminide. The model also missed our pass mark on published processes for Co, Cu, Ni, Pt, W and four nitrides, with no silicide or aluminide among them. They were listed beforehand, but the model was then changed after runs on closely related cycles, and a few weren't calculated. In rev-vdW-DF2 it grew the metal in 13 of 15 that did (7 if every adsorbate crowds every other, and 4 in RPBE), though two of those were only a Cu precursor's own decomposition. The count stayed at 13 until more of nitrogen's steps were added, which made it 14, but that came after these results had been seen, so the gain is no test. It grew the metal in just 2 of 12 more that had been set aside as poorer tests. It grew a conducting nitride in 2 of 10 that did, and only from 450 °C. Of 28 that gave an oxide, another nitride or nothing, it wrongly grew the conductor in 11 (4 with that crowding), and nothing in 14. With O₂ or O₃ as the only co-reactant, all 12 processes of Co, Cu, Ni and W really gave oxides, but it gave the metal in 7. It was off by a mean 122 K (23% of the absolute temperature; +89 K with its sign) in 11 lowest reported temperatures of growth, most of all on the nitrides, against 79 K for guessing their median. In 11 temperatures of decomposition, many only bounds and none on Cu or Ni, it was off by 264 K (51%; +264 K), or 135 K (26%; +84 K) with graphite, against 66 K. Those figures count as 650 °C the 2 that didn't grow below that, and the 7 that didn't decompose (1 with graphite)."], "members": [{"member": "Cu(P(CH3)3)(acac)", "note": "None up to 923 K in rev-vdW-DF2, r²SCAN+rVV10, optB88-vdW and RPBE. The cycles already deposit from 323 K in rev-vdW-DF2 (solid SiO2), 323 K in r²SCAN+rVV10 (solid SiO2) and 323 K in optB88-vdW (solid SiO2), and only the favouring of that solid keeps this from counting. How much of it would form wasn't calculated. The precursor's carbon has no sink in the model's main runs, so any that stays shuts the face, and limits the growth by assumption. A lack of deposition by the precursor alone, or a window's upper end, is therefore no sign that it's stable. In the other limit, if its carbon can also become graphite with no barrier, which may be too easy, the precursor alone first goes on depositing at 50 °C in rev-vdW-DF2. Only bare C atoms and chains become graphite, so any other fragments can jam the face, and delay that by over 100 K. Growth counts as self-limited at 175 °C in optB88-vdW, though it's unlimited at a lower temperature. Only thresholds tell the two apart, so it may still rise in step with the dose. "}, {"member": "Cu(acac)2", "note": "None up to 923 K in rev-vdW-DF2, r²SCAN+rVV10, optB88-vdW and RPBE. The cycles already deposit from 923 K in rev-vdW-DF2 (solid C), and only the favouring of that solid keeps this from counting. How much of it would form wasn't calculated. As the precursor lands, a ligand already lets go of much of its hold on the metal, so its binding includes that, and its first barriers aren't those of the whole molecule. Whether a search finds such a form is partly chance, and can make similar precursors' binding differ by over 2 eV. The precursor's carbon has no sink in the model's main runs, so any that stays shuts the face, and limits the growth by assumption. A lack of deposition by the precursor alone, or a window's upper end, is therefore no sign that it's stable. In the other limit, if its carbon can also become graphite with no barrier, which may be too easy, the precursor alone first goes on depositing at 450 °C in rev-vdW-DF2. Only bare C atoms and chains become graphite, so any other fragments can jam the face, and delay that by over 100 K."}, {"member": "Cu(dmap)2", "note": "None up to 923 K in r²SCAN+rVV10 and RPBE. Perhaps lower in rev-vdW-DF2 and optB88-vdW. With shared crowding, none. The cycles already deposit from 323 K in r²SCAN+rVV10 (solid Cu15Si4), and only the favouring of that solid keeps this from counting. How much of it would form wasn't calculated. At 50 °C rev-vdW-DF2 favours solid Si after Si2H6, by 0.16 eV an atom. The model keeps such atoms on top, for another dose to remove, so a real film may be less pure, or that solid. Its outcome depends on steps whose tops weren't found. Published ALD with this precursor runs at 80 to 175 °C, so any deposition by itself there, and the unlimited growth that follows from it, are probably false. As the precursor lands, a ligand already lets go of much of its hold on the metal, so its binding includes that, and its first barriers aren't those of the whole molecule. Whether a search finds such a form is partly chance, and can make similar precursors' binding differ by over 2 eV. The precursor's carbon has no sink in the model's main runs, so any that stays shuts the face, and limits the growth by assumption. A lack of deposition by the precursor alone, or a window's upper end, is therefore no sign that it's stable. In the other limit, if its carbon can also become graphite with no barrier, which may be too easy, the precursor alone first goes on depositing at 50 °C in rev-vdW-DF2. Only bare C atoms and chains become graphite, so any other fragments can jam the face, and delay that by over 100 K.", "rev-vdW-DF2": 323.0, "optB88-vdW": 323.0}, {"member": "Cu(hfac)(cod)", "note": "None up to 923 K in rev-vdW-DF2, r²SCAN+rVV10, optB88-vdW and RPBE. The cycles already deposit from 323 K in rev-vdW-DF2 (solid Si), 323 K in r²SCAN+rVV10 (solid Si) and 323 K in optB88-vdW (solid Si), and only the favouring of that solid keeps this from counting. How much of it would form wasn't calculated. As the precursor lands, a ligand already lets go of much of its hold on the metal, so its binding includes that, and its first barriers aren't those of the whole molecule. Whether a search finds such a form is partly chance, and can make similar precursors' binding differ by over 2 eV. The precursor's carbon has no sink in the model's main runs, so any that stays shuts the face, and limits the growth by assumption. A lack of deposition by the precursor alone, or a window's upper end, is therefore no sign that it's stable. In the other limit, if its carbon can also become graphite with no barrier, which may be too easy, the precursor alone first goes on depositing at 50 °C in rev-vdW-DF2. Only bare C atoms and chains become graphite, so any other fragments can jam the face, and delay that by over 100 K. Growth counts as self-limited at 225 °C in optB88-vdW, though it's unlimited at a lower temperature. Only thresholds tell the two apart, so it may still rise in step with the dose."}, {"member": "Cu(hfac)(vtms)", "note": "None up to 923 K in rev-vdW-DF2, r²SCAN+rVV10, optB88-vdW and RPBE. The precursor's carbon has no sink in the model's main runs, so any that stays shuts the face, and limits the growth by assumption. A lack of deposition by the precursor alone, or a window's upper end, is therefore no sign that it's stable. In the other limit, if its carbon can also become graphite with no barrier, which may be too easy, the precursor alone still stops up to 650 °C in rev-vdW-DF2. Other residues, or fragments that don't reach bare C, can still shut the face, so that is no sign of stability either."}, {"member": "Cu(hfac)2", "note": "None up to 923 K in rev-vdW-DF2, r²SCAN+rVV10, optB88-vdW and RPBE. As the precursor lands, a ligand already lets go of much of its hold on the metal, so its binding includes that, and its first barriers aren't those of the whole molecule. Whether a search finds such a form is partly chance, and can make similar precursors' binding differ by over 2 eV. The precursor's carbon has no sink in the model's main runs, so any that stays shuts the face, and limits the growth by assumption. A lack of deposition by the precursor alone, or a window's upper end, is therefore no sign that it's stable. In the other limit, if its carbon can also become graphite with no barrier, which may be too easy, the precursor alone still stops up to 650 °C in rev-vdW-DF2. Other residues, or fragments that don't reach bare C, can still shut the face, so that is no sign of stability either."}, {"member": "[Cu(Me-amd)]2", "note": "None up to 923 K in rev-vdW-DF2, r²SCAN+rVV10, optB88-vdW and RPBE. The cycles already deposit from 398 K in rev-vdW-DF2 (solid Si), 348 K in r²SCAN+rVV10 (solid Si), 373 K in optB88-vdW (solid Si) and 698 K in RPBE (solid Si), and only the favouring of that solid keeps this from counting. How much of it would form wasn't calculated. As the precursor lands, a ligand already lets go of much of its hold on the metal, so its binding includes that, and its first barriers aren't those of the whole molecule. Whether a search finds such a form is partly chance, and can make similar precursors' binding differ by over 2 eV. The precursor's carbon has no sink in the model's main runs, so any that stays shuts the face, and limits the growth by assumption. A lack of deposition by the precursor alone, or a window's upper end, is therefore no sign that it's stable. In the other limit, if its carbon can also become graphite with no barrier, which may be too easy, the precursor alone first goes on depositing at 125 °C in rev-vdW-DF2. Only bare C atoms and chains become graphite, so any other fragments can jam the face, and delay that by over 100 K."}, {"member": "[Cu(iPr-amd)]2", "note": "None up to 923 K in rev-vdW-DF2, r²SCAN+rVV10, optB88-vdW and RPBE. The cycles already deposit from 323 K in rev-vdW-DF2 (solid Si), 323 K in r²SCAN+rVV10 (solid Si), 323 K in optB88-vdW (solid Si) and 923 K in RPBE (solid C), and only the favouring of that solid keeps this from counting. How much of it would form wasn't calculated. As the precursor lands, a ligand already lets go of much of its hold on the metal, so its binding includes that, and its first barriers aren't those of the whole molecule. Whether a search finds such a form is partly chance, and can make similar precursors' binding differ by over 2 eV. The precursor's carbon has no sink in the model's main runs, so any that stays shuts the face, and limits the growth by assumption. A lack of deposition by the precursor alone, or a window's upper end, is therefore no sign that it's stable. In the other limit, if its carbon can also become graphite with no barrier, which may be too easy, the precursor alone first goes on depositing at 50 °C in rev-vdW-DF2. Only bare C atoms and chains become graphite, so any other fragments can jam the face, and delay that by over 100 K."}, {"member": "[CuCl]3", "note": "With shared crowding, 648 K. The cycles already deposit from 323 K in rev-vdW-DF2 (solid Cu15Si4), 423 K in r²SCAN+rVV10 (solid Cu15Si4), 323 K in optB88-vdW (solid Si) and 323 K in RPBE (solid Cu15Si4), and only the favouring of that solid keeps this from counting. How much of it would form wasn't calculated. For this halide the functionals may err downhill. rev-vdW-DF2's enthalpy of 1/4 [CuCl]4(g) → Cu(s) + 1/2 Cl2(g) at 25 °C is 0.72 eV, 28% under ωB97M-V's 1.00 (which uses the metal's measured sublimation), and optB88-vdW's is near it. So their growth, above all by the precursor alone, may be false or begin too cold. In rev-vdW-DF2 CuCl's dose is over 10,000 times its vapour pressure at 50 °C, so it would probably just condense there. The model doesn't let it, so any growth there may be false. At 175 to 400 °C in rev-vdW-DF2; 325 to 400 °C in r²SCAN+rVV10; 100 to 400 °C in optB88-vdW; 150 to 325 °C in RPBE growth counts as unlimited only because it's over 30 atoms a nm². It may be saturated, since one layer of Si or B can reduce about 70. Growth counts as self-limited at 350 to 650 °C in RPBE, though it's unlimited at a lower temperature. Only thresholds tell the two apart, so it may still rise in step with the dose.", "rev-vdW-DF2": 448.0, "r²SCAN+rVV10": 623.0, "optB88-vdW": 398.0, "RPBE": 448.0}, {"member": "[CuI]3", "note": "With shared crowding, 748 K. The cycles already deposit from 423 K in rev-vdW-DF2 (solid Cu15Si4), 498 K in r²SCAN+rVV10 (solid Cu15Si4), 398 K in optB88-vdW (solid Si) and 523 K in RPBE (solid Cu15Si4), and only the favouring of that solid keeps this from counting. How much of it would form wasn't calculated. For this halide the functionals may err downhill. rev-vdW-DF2's enthalpy of 1/4 [CuI]4(g) → Cu(s) + 1/2 I2(g) at 25 °C is 0.16 eV, 62% under ωB97M-V's 0.42 (which uses the metal's measured sublimation), and optB88-vdW's is near it. So their growth, above all by the precursor alone, may be false or begin too cold. In rev-vdW-DF2 CuI's dose is over 10,000 times its vapour pressure at 50 to 175 °C, so it would probably just condense there. The model doesn't let it, so any growth there may be false.", "rev-vdW-DF2": 723.0, "r²SCAN+rVV10": 923.0, "optB88-vdW": 573.0, "RPBE": 673.0}], "agreement": {"margin": 25.0, "all methods but RPBE": {"on_each_member's_sign": {"agree": 3, "disagree": 0}, "on_each_pair's_order": {"agree": 3, "disagree": 0}}, "all methods": {"on_each_member's_sign": {"agree": 3, "disagree": 0}, "on_each_pair's_order": {"agree": 3, "disagree": 0}}, "optB88-vdW against rev-vdW-DF2": {"on_each_member's_sign": {"agree": 3, "disagree": 0}, "on_each_pair's_order": {"agree": 3, "disagree": 0}, "mean_difference": -66.7, "mean_absolute_difference_as_percent_of_the_mean_size": 13.4, "mean_absolute_difference_in_changes_between_members_as_percent_of_their_mean_size": 37.5}, "r²SCAN+rVV10 against rev-vdW-DF2": {"on_each_member's_sign": {"agree": 2, "disagree": 0}, "on_each_pair's_order": {"agree": 1, "disagree": 0}, "mean_difference": 188.0, "mean_absolute_difference_as_percent_of_the_mean_size": 32.0, "mean_absolute_difference_in_changes_between_members_as_percent_of_their_mean_size": 9.1}, "RPBE against rev-vdW-DF2": {"on_each_member's_sign": {"agree": 2, "disagree": 0}, "on_each_pair's_order": {"agree": 1, "disagree": 0}, "mean_difference": -25.0, "mean_absolute_difference_as_percent_of_the_mean_size": 4.3, "mean_absolute_difference_in_changes_between_members_as_percent_of_their_mean_size": 18.2}}}, {"quantity": "the lowest temperature at which the precursor by itself goes on depositing its metal, or a carbide, nitride, oxide or phosphide of it, in K", "methods_and_checks": ["Our own mean-field simulations of thermal ALD on one face of the film, every 25 °C from 50 to 650 °C, with rate constants from plane-wave DFT: rev-vdW-DF2's structures and vibrations, and each functional's single points. Doses are 10 Pa of the precursor for 2 s and 100 Pa of each co-reactant for 10 s. optB88-vdW is close kin to rev-vdW-DF2, and RPBE has no dispersion, which can give a molecule a false barrier to landing. The model has only the film's own surface and buries free carbon only where a quantity says so, so it can miss the decomposition that ends a real window. It assumes that by-products never return, so that an uphill cycle can run, that a dose of Si or B limits itself, and that just one layer of a compound film can react in a cycle, and mixes freely. It also assumes that H and a co-reactant's own species don't crowd the precursor's, though in DFT's layers they do. Many windows rest on that, so a note gives rev-vdW-DF2's value with shared crowding where it differs. Each cycle has its own list of steps, whose choice can change a carbon-bearing precursor's growth hundreds of times, and decide whether there is any. A full layer can jam, since a step's products need their whole size in it, which can give a false lack of growth. Growth can be very sensitive to those sizes: making one residue 7% smaller cut one cycle's a hundredfold, and giving fragments that differ only in H their own sizes, in place of one, moved some onsets by over 200 K, in several functionals alike. Growth counts as the film's where it's near its composition, the precursor doesn't go on depositing with its residues, and no one foreign solid stays favoured, with over one atom a nm² of its foreign elements on the face, through all the doses (in unlimited growth, the precursor's) of the last cycle, or of most of the last ones where they swing. One usually is after some dose, so a real film may be impure. Growth doesn't count as self-limited where a longer dose of the precursor, or of a co-reactant with Al or Zn, was found to raise the deposit steeply, to several layers. All four functionals put every checked deposition from a halide, a carbonyl or RuO4 too far uphill, by about half of its enthalpy's mean size, so a lack of growth, or etching, may be false even where they agree. This model missed our pass mark against published processes (70% of each outcome right, and temperatures within 50 K, better than guessing their median and 75% in order). So did an earlier version, whose cases guided its changes. It ran at its own doses, on flat faces, and is fitted to no case, but wasn't built blind to any. Growth counted, self-limited or not, at any temperature that the paper tried, unless one foreign solid stayed favoured. The figures are rev-vdW-DF2's. Its new cases are too few for a pass. Of 6 processes that grew the metal, it grew it in 3, but all of those are just old cases with one more dose. In 6 that grew an oxide or a nitride, it grew no metal, but nothing else either. For 7 precursors, its temperatures of decomposition were a mean 219 K from the published ones (42% of the absolute temperature; +162 K with its sign), or 120 K (23%; +40 K) if their carbon can become graphite, against 85 K for guessing their median. Many of the published ones are only upper bounds, and one is disputed. On the old cases, which are no test of the changes, it grew the metal in 19 of the 24 that did (RPBE in 4, and rev-vdW-DF2 in 2 if every adsorbate crowds every other), and wrongly in 3 of the 11 that didn't. It was off by 78 K (16%; +58 K) in 18 lowest reported temperatures of growth, against 47 K for guessing, and by 267 K (50%; +255 K) in 8 of decomposition, or 126 K (24%; +37 K) with graphite, against 86 K. Temperatures outside 50 to 650 °C count as those ends, and without graphite 9 of the 15 precursors didn't decompose below 650 °C. Most of the processes that grew the metal burn the ligands of Ru, Rh or Ir, and none confirms the model's growth from a chloride, or of a silicide or an aluminide. The model also missed our pass mark on published processes for Co, Cu, Ni, Pt, W and four nitrides, with no silicide or aluminide among them. They were listed beforehand, but the model was then changed after runs on closely related cycles, and a few weren't calculated. In rev-vdW-DF2 it grew the metal in 13 of 15 that did (7 if every adsorbate crowds every other, and 4 in RPBE), though two of those were only a Cu precursor's own decomposition. The count stayed at 13 until more of nitrogen's steps were added, which made it 14, but that came after these results had been seen, so the gain is no test. It grew the metal in just 2 of 12 more that had been set aside as poorer tests. It grew a conducting nitride in 2 of 10 that did, and only from 450 °C. Of 28 that gave an oxide, another nitride or nothing, it wrongly grew the conductor in 11 (4 with that crowding), and nothing in 14. With O₂ or O₃ as the only co-reactant, all 12 processes of Co, Cu, Ni and W really gave oxides, but it gave the metal in 7. It was off by a mean 122 K (23% of the absolute temperature; +89 K with its sign) in 11 lowest reported temperatures of growth, most of all on the nitrides, against 79 K for guessing their median. In 11 temperatures of decomposition, many only bounds and none on Cu or Ni, it was off by 264 K (51%; +264 K), or 135 K (26%; +84 K) with graphite, against 66 K. Those figures count as 650 °C the 2 that didn't grow below that, and the 7 that didn't decompose (1 with graphite)."], "members": [{"member": "Cu(P(CH3)3)(acac)", "note": "No temperature can be given in RPBE. Perhaps lower in rev-vdW-DF2, r²SCAN+rVV10 and optB88-vdW. The precursor's carbon has no sink in the model's main runs, so any that stays shuts the face, and limits the growth by assumption. A lack of deposition by the precursor alone, or a window's upper end, is therefore no sign that it's stable. In the other limit, if its carbon can also become graphite with no barrier, which may be too easy, the precursor alone first goes on depositing at 50 °C in rev-vdW-DF2. Only bare C atoms and chains become graphite, so any other fragments can jam the face, and delay that by over 100 K.", "rev-vdW-DF2": 323.0, "r²SCAN+rVV10": 323.0, "optB88-vdW": 323.0}, {"member": "Cu(acac)2", "note": "No temperature can be given in RPBE. With shared crowding, none. As the precursor lands, a ligand already lets go of much of its hold on the metal, so its binding includes that, and its first barriers aren't those of the whole molecule. Whether a search finds such a form is partly chance, and can make similar precursors' binding differ by over 2 eV. The precursor's carbon has no sink in the model's main runs, so any that stays shuts the face, and limits the growth by assumption. A lack of deposition by the precursor alone, or a window's upper end, is therefore no sign that it's stable. In the other limit, if its carbon can also become graphite with no barrier, which may be too easy, the precursor alone first goes on depositing at 450 °C in rev-vdW-DF2. Only bare C atoms and chains become graphite, so any other fragments can jam the face, and delay that by over 100 K.", "rev-vdW-DF2": 923.0, "r²SCAN+rVV10": 923.0, "optB88-vdW": 923.0}, {"member": "Cu(dmap)2", "note": "No temperature can be given in RPBE. Perhaps lower in rev-vdW-DF2, r²SCAN+rVV10 and optB88-vdW. Its outcome depends on steps whose tops weren't found. Published ALD with this precursor runs at 80 to 175 °C, so any deposition by itself there, and the unlimited growth that follows from it, are probably false. As the precursor lands, a ligand already lets go of much of its hold on the metal, so its binding includes that, and its first barriers aren't those of the whole molecule. Whether a search finds such a form is partly chance, and can make similar precursors' binding differ by over 2 eV. The precursor's carbon has no sink in the model's main runs, so any that stays shuts the face, and limits the growth by assumption. A lack of deposition by the precursor alone, or a window's upper end, is therefore no sign that it's stable. In the other limit, if its carbon can also become graphite with no barrier, which may be too easy, the precursor alone first goes on depositing at 50 °C in rev-vdW-DF2. Only bare C atoms and chains become graphite, so any other fragments can jam the face, and delay that by over 100 K.", "rev-vdW-DF2": 323.0, "r²SCAN+rVV10": 323.0, "optB88-vdW": 323.0}, {"member": "Cu(hfac)(cod)", "note": "No temperature can be given in RPBE. Perhaps lower in rev-vdW-DF2, r²SCAN+rVV10 and optB88-vdW. As the precursor lands, a ligand already lets go of much of its hold on the metal, so its binding includes that, and its first barriers aren't those of the whole molecule. Whether a search finds such a form is partly chance, and can make similar precursors' binding differ by over 2 eV. The precursor's carbon has no sink in the model's main runs, so any that stays shuts the face, and limits the growth by assumption. A lack of deposition by the precursor alone, or a window's upper end, is therefore no sign that it's stable. In the other limit, if its carbon can also become graphite with no barrier, which may be too easy, the precursor alone first goes on depositing at 50 °C in rev-vdW-DF2. Only bare C atoms and chains become graphite, so any other fragments can jam the face, and delay that by over 100 K.", "rev-vdW-DF2": 323.0, "r²SCAN+rVV10": 323.0, "optB88-vdW": 323.0}, {"member": "Cu(hfac)(vtms)", "note": "No temperature can be given in rev-vdW-DF2, r²SCAN+rVV10, optB88-vdW and RPBE. The precursor's carbon has no sink in the model's main runs, so any that stays shuts the face, and limits the growth by assumption. A lack of deposition by the precursor alone, or a window's upper end, is therefore no sign that it's stable. In the other limit, if its carbon can also become graphite with no barrier, which may be too easy, the precursor alone still stops up to 650 °C in rev-vdW-DF2. Other residues, or fragments that don't reach bare C, can still shut the face, so that is no sign of stability either."}, {"member": "Cu(hfac)2", "note": "No temperature can be given in rev-vdW-DF2, r²SCAN+rVV10, optB88-vdW and RPBE. As the precursor lands, a ligand already lets go of much of its hold on the metal, so its binding includes that, and its first barriers aren't those of the whole molecule. Whether a search finds such a form is partly chance, and can make similar precursors' binding differ by over 2 eV. The precursor's carbon has no sink in the model's main runs, so any that stays shuts the face, and limits the growth by assumption. A lack of deposition by the precursor alone, or a window's upper end, is therefore no sign that it's stable. In the other limit, if its carbon can also become graphite with no barrier, which may be too easy, the precursor alone still stops up to 650 °C in rev-vdW-DF2. Other residues, or fragments that don't reach bare C, can still shut the face, so that is no sign of stability either."}, {"member": "[Cu(Me-amd)]2", "note": "As the precursor lands, a ligand already lets go of much of its hold on the metal, so its binding includes that, and its first barriers aren't those of the whole molecule. Whether a search finds such a form is partly chance, and can make similar precursors' binding differ by over 2 eV. The precursor's carbon has no sink in the model's main runs, so any that stays shuts the face, and limits the growth by assumption. A lack of deposition by the precursor alone, or a window's upper end, is therefore no sign that it's stable. In the other limit, if its carbon can also become graphite with no barrier, which may be too easy, the precursor alone first goes on depositing at 125 °C in rev-vdW-DF2. Only bare C atoms and chains become graphite, so any other fragments can jam the face, and delay that by over 100 K.", "rev-vdW-DF2": 398.0, "r²SCAN+rVV10": 348.0, "optB88-vdW": 398.0, "RPBE": 698.0}, {"member": "[Cu(iPr-amd)]2", "note": "No temperature can be given in RPBE. Perhaps lower in rev-vdW-DF2, r²SCAN+rVV10 and optB88-vdW. As the precursor lands, a ligand already lets go of much of its hold on the metal, so its binding includes that, and its first barriers aren't those of the whole molecule. Whether a search finds such a form is partly chance, and can make similar precursors' binding differ by over 2 eV. The precursor's carbon has no sink in the model's main runs, so any that stays shuts the face, and limits the growth by assumption. A lack of deposition by the precursor alone, or a window's upper end, is therefore no sign that it's stable. In the other limit, if its carbon can also become graphite with no barrier, which may be too easy, the precursor alone first goes on depositing at 50 °C in rev-vdW-DF2. Only bare C atoms and chains become graphite, so any other fragments can jam the face, and delay that by over 100 K.", "rev-vdW-DF2": 323.0, "r²SCAN+rVV10": 323.0, "optB88-vdW": 323.0}, {"member": "[CuCl]3", "note": "None up to 923 K in RPBE. For this halide the functionals may err downhill. rev-vdW-DF2's enthalpy of 1/4 [CuCl]4(g) → Cu(s) + 1/2 Cl2(g) at 25 °C is 0.72 eV, 28% under ωB97M-V's 1.00 (which uses the metal's measured sublimation), and optB88-vdW's is near it. So their growth, above all by the precursor alone, may be false or begin too cold. In rev-vdW-DF2 CuCl's dose is over 10,000 times its vapour pressure at 50 °C, so it would probably just condense there. The model doesn't let it, so any growth there may be false.", "rev-vdW-DF2": 773.0, "r²SCAN+rVV10": 798.0, "optB88-vdW": 798.0}, {"member": "[CuI]3", "note": "For this halide the functionals may err downhill. rev-vdW-DF2's enthalpy of 1/4 [CuI]4(g) → Cu(s) + 1/2 I2(g) at 25 °C is 0.16 eV, 62% under ωB97M-V's 0.42 (which uses the metal's measured sublimation), and optB88-vdW's is near it. So their growth, above all by the precursor alone, may be false or begin too cold. In rev-vdW-DF2 CuI's dose is over 10,000 times its vapour pressure at 50 to 175 °C, so it would probably just condense there. The model doesn't let it, so any growth there may be false.", "rev-vdW-DF2": 598.0, "r²SCAN+rVV10": 673.0, "optB88-vdW": 598.0, "RPBE": 548.0}], "agreement": {"margin": 25.0, "all methods but RPBE": {"on_each_member's_sign": {"agree": 8, "disagree": 0}, "on_each_pair's_order": {"agree": 18, "disagree": 0, "too_close_to_tell": 10}}, "all methods": {"on_each_member's_sign": {"agree": 8, "disagree": 0}, "on_each_pair's_order": {"agree": 17, "disagree": 1, "too_close_to_tell": 10}}, "r²SCAN+rVV10 against rev-vdW-DF2": {"on_each_member's_sign": {"agree": 8, "disagree": 0}, "on_each_pair's_order": {"agree": 18, "disagree": 0, "too_close_to_tell": 10}, "mean_difference": 6.25, "mean_absolute_difference_as_percent_of_the_mean_size": 3.8, "mean_absolute_difference_in_changes_between_members_as_percent_of_their_mean_size": 13.6}, "optB88-vdW against rev-vdW-DF2": {"on_each_member's_sign": {"agree": 8, "disagree": 0}, "on_each_pair's_order": {"agree": 22, "disagree": 0, "too_close_to_tell": 6}, "mean_difference": 3.12, "mean_absolute_difference_as_percent_of_the_mean_size": 0.6, "mean_absolute_difference_in_changes_between_members_as_percent_of_their_mean_size": 2.4}, "RPBE against rev-vdW-DF2": {"on_each_member's_sign": {"agree": 2, "disagree": 0}, "on_each_pair's_order": {"agree": 0, "disagree": 1}, "mean_difference": 125.0, "mean_absolute_difference_as_percent_of_the_mean_size": 35.1, "mean_absolute_difference_in_changes_between_members_as_percent_of_their_mean_size": 175.0}}}, {"quantity": "the lowest temperature at which one dose of the precursor by itself leaves a C atom a nm² in broken ligands, in K", "methods_and_checks": ["Our own mean-field simulations of thermal ALD on one face of the film, every 25 °C from 50 to 650 °C, with rate constants from plane-wave DFT: rev-vdW-DF2's structures and vibrations, and each functional's single points. Doses are 10 Pa of the precursor for 2 s and 100 Pa of each co-reactant for 10 s. optB88-vdW is close kin to rev-vdW-DF2, and RPBE has no dispersion, which can give a molecule a false barrier to landing. The model has only the film's own surface and buries free carbon only where a quantity says so, so it can miss the decomposition that ends a real window. It assumes that by-products never return, so that an uphill cycle can run, that a dose of Si or B limits itself, and that just one layer of a compound film can react in a cycle, and mixes freely. It also assumes that H and a co-reactant's own species don't crowd the precursor's, though in DFT's layers they do. Many windows rest on that, so a note gives rev-vdW-DF2's value with shared crowding where it differs. Each cycle has its own list of steps, whose choice can change a carbon-bearing precursor's growth hundreds of times, and decide whether there is any. A full layer can jam, since a step's products need their whole size in it, which can give a false lack of growth. Growth can be very sensitive to those sizes: making one residue 7% smaller cut one cycle's a hundredfold, and giving fragments that differ only in H their own sizes, in place of one, moved some onsets by over 200 K, in several functionals alike. Growth counts as the film's where it's near its composition, the precursor doesn't go on depositing with its residues, and no one foreign solid stays favoured, with over one atom a nm² of its foreign elements on the face, through all the doses (in unlimited growth, the precursor's) of the last cycle, or of most of the last ones where they swing. One usually is after some dose, so a real film may be impure. Growth doesn't count as self-limited where a longer dose of the precursor, or of a co-reactant with Al or Zn, was found to raise the deposit steeply, to several layers. All four functionals put every checked deposition from a halide, a carbonyl or RuO4 too far uphill, by about half of its enthalpy's mean size, so a lack of growth, or etching, may be false even where they agree. This model missed our pass mark against published processes (70% of each outcome right, and temperatures within 50 K, better than guessing their median and 75% in order). So did an earlier version, whose cases guided its changes. It ran at its own doses, on flat faces, and is fitted to no case, but wasn't built blind to any. Growth counted, self-limited or not, at any temperature that the paper tried, unless one foreign solid stayed favoured. The figures are rev-vdW-DF2's. Its new cases are too few for a pass. Of 6 processes that grew the metal, it grew it in 3, but all of those are just old cases with one more dose. In 6 that grew an oxide or a nitride, it grew no metal, but nothing else either. For 7 precursors, its temperatures of decomposition were a mean 219 K from the published ones (42% of the absolute temperature; +162 K with its sign), or 120 K (23%; +40 K) if their carbon can become graphite, against 85 K for guessing their median. Many of the published ones are only upper bounds, and one is disputed. On the old cases, which are no test of the changes, it grew the metal in 19 of the 24 that did (RPBE in 4, and rev-vdW-DF2 in 2 if every adsorbate crowds every other), and wrongly in 3 of the 11 that didn't. It was off by 78 K (16%; +58 K) in 18 lowest reported temperatures of growth, against 47 K for guessing, and by 267 K (50%; +255 K) in 8 of decomposition, or 126 K (24%; +37 K) with graphite, against 86 K. Temperatures outside 50 to 650 °C count as those ends, and without graphite 9 of the 15 precursors didn't decompose below 650 °C. Most of the processes that grew the metal burn the ligands of Ru, Rh or Ir, and none confirms the model's growth from a chloride, or of a silicide or an aluminide. The model also missed our pass mark on published processes for Co, Cu, Ni, Pt, W and four nitrides, with no silicide or aluminide among them. They were listed beforehand, but the model was then changed after runs on closely related cycles, and a few weren't calculated. In rev-vdW-DF2 it grew the metal in 13 of 15 that did (7 if every adsorbate crowds every other, and 4 in RPBE), though two of those were only a Cu precursor's own decomposition. The count stayed at 13 until more of nitrogen's steps were added, which made it 14, but that came after these results had been seen, so the gain is no test. It grew the metal in just 2 of 12 more that had been set aside as poorer tests. It grew a conducting nitride in 2 of 10 that did, and only from 450 °C. Of 28 that gave an oxide, another nitride or nothing, it wrongly grew the conductor in 11 (4 with that crowding), and nothing in 14. With O₂ or O₃ as the only co-reactant, all 12 processes of Co, Cu, Ni and W really gave oxides, but it gave the metal in 7. It was off by a mean 122 K (23% of the absolute temperature; +89 K with its sign) in 11 lowest reported temperatures of growth, most of all on the nitrides, against 79 K for guessing their median. In 11 temperatures of decomposition, many only bounds and none on Cu or Ni, it was off by 264 K (51%; +264 K), or 135 K (26%; +84 K) with graphite, against 66 K. Those figures count as 650 °C the 2 that didn't grow below that, and the 7 that didn't decompose (1 with graphite)."], "members": [{"member": "Cu(P(CH3)3)(acac)", "note": "None up to 923 K in RPBE. Perhaps lower in r²SCAN+rVV10. The precursor's carbon has no sink in the model's main runs, so any that stays shuts the face, and limits the growth by assumption. A lack of deposition by the precursor alone, or a window's upper end, is therefore no sign that it's stable. In the other limit, if its carbon can also become graphite with no barrier, which may be too easy, the precursor alone first goes on depositing at 50 °C in rev-vdW-DF2. Only bare C atoms and chains become graphite, so any other fragments can jam the face, and delay that by over 100 K.", "rev-vdW-DF2": 398.0, "r²SCAN+rVV10": 323.0, "optB88-vdW": 448.0}, {"member": "Cu(acac)2", "note": "None up to 923 K in RPBE. Perhaps lower in r²SCAN+rVV10. As the precursor lands, a ligand already lets go of much of its hold on the metal, so its binding includes that, and its first barriers aren't those of the whole molecule. Whether a search finds such a form is partly chance, and can make similar precursors' binding differ by over 2 eV. The precursor's carbon has no sink in the model's main runs, so any that stays shuts the face, and limits the growth by assumption. A lack of deposition by the precursor alone, or a window's upper end, is therefore no sign that it's stable. In the other limit, if its carbon can also become graphite with no barrier, which may be too easy, the precursor alone first goes on depositing at 450 °C in rev-vdW-DF2. Only bare C atoms and chains become graphite, so any other fragments can jam the face, and delay that by over 100 K.", "rev-vdW-DF2": 398.0, "r²SCAN+rVV10": 323.0, "optB88-vdW": 448.0}, {"member": "Cu(dmap)2", "note": "None up to 923 K in rev-vdW-DF2, optB88-vdW and RPBE. Its outcome depends on steps whose tops weren't found. Published ALD with this precursor runs at 80 to 175 °C, so any deposition by itself there, and the unlimited growth that follows from it, are probably false. As the precursor lands, a ligand already lets go of much of its hold on the metal, so its binding includes that, and its first barriers aren't those of the whole molecule. Whether a search finds such a form is partly chance, and can make similar precursors' binding differ by over 2 eV. The precursor's carbon has no sink in the model's main runs, so any that stays shuts the face, and limits the growth by assumption. A lack of deposition by the precursor alone, or a window's upper end, is therefore no sign that it's stable. In the other limit, if its carbon can also become graphite with no barrier, which may be too easy, the precursor alone first goes on depositing at 50 °C in rev-vdW-DF2. Only bare C atoms and chains become graphite, so any other fragments can jam the face, and delay that by over 100 K.", "r²SCAN+rVV10": 698.0}, {"member": "Cu(hfac)(cod)", "note": "None up to 923 K in RPBE. As the precursor lands, a ligand already lets go of much of its hold on the metal, so its binding includes that, and its first barriers aren't those of the whole molecule. Whether a search finds such a form is partly chance, and can make similar precursors' binding differ by over 2 eV. The precursor's carbon has no sink in the model's main runs, so any that stays shuts the face, and limits the growth by assumption. A lack of deposition by the precursor alone, or a window's upper end, is therefore no sign that it's stable. In the other limit, if its carbon can also become graphite with no barrier, which may be too easy, the precursor alone first goes on depositing at 50 °C in rev-vdW-DF2. Only bare C atoms and chains become graphite, so any other fragments can jam the face, and delay that by over 100 K.", "rev-vdW-DF2": 373.0, "r²SCAN+rVV10": 348.0, "optB88-vdW": 398.0}, {"member": "Cu(hfac)(vtms)", "note": "None up to 923 K in RPBE. The precursor's carbon has no sink in the model's main runs, so any that stays shuts the face, and limits the growth by assumption. A lack of deposition by the precursor alone, or a window's upper end, is therefore no sign that it's stable. In the other limit, if its carbon can also become graphite with no barrier, which may be too easy, the precursor alone still stops up to 650 °C in rev-vdW-DF2. Other residues, or fragments that don't reach bare C, can still shut the face, so that is no sign of stability either.", "rev-vdW-DF2": 373.0, "r²SCAN+rVV10": 348.0, "optB88-vdW": 398.0}, {"member": "Cu(hfac)2", "note": "None up to 923 K in RPBE. As the precursor lands, a ligand already lets go of much of its hold on the metal, so its binding includes that, and its first barriers aren't those of the whole molecule. Whether a search finds such a form is partly chance, and can make similar precursors' binding differ by over 2 eV. The precursor's carbon has no sink in the model's main runs, so any that stays shuts the face, and limits the growth by assumption. A lack of deposition by the precursor alone, or a window's upper end, is therefore no sign that it's stable. In the other limit, if its carbon can also become graphite with no barrier, which may be too easy, the precursor alone still stops up to 650 °C in rev-vdW-DF2. Other residues, or fragments that don't reach bare C, can still shut the face, so that is no sign of stability either.", "rev-vdW-DF2": 373.0, "r²SCAN+rVV10": 373.0, "optB88-vdW": 398.0}, {"member": "[Cu(Me-amd)]2", "note": "None up to 923 K in RPBE. As the precursor lands, a ligand already lets go of much of its hold on the metal, so its binding includes that, and its first barriers aren't those of the whole molecule. Whether a search finds such a form is partly chance, and can make similar precursors' binding differ by over 2 eV. The precursor's carbon has no sink in the model's main runs, so any that stays shuts the face, and limits the growth by assumption. A lack of deposition by the precursor alone, or a window's upper end, is therefore no sign that it's stable. In the other limit, if its carbon can also become graphite with no barrier, which may be too easy, the precursor alone first goes on depositing at 125 °C in rev-vdW-DF2. Only bare C atoms and chains become graphite, so any other fragments can jam the face, and delay that by over 100 K.", "rev-vdW-DF2": 398.0, "r²SCAN+rVV10": 423.0, "optB88-vdW": 698.0}, {"member": "[Cu(iPr-amd)]2", "note": "Perhaps lower in rev-vdW-DF2 and r²SCAN+rVV10. As the precursor lands, a ligand already lets go of much of its hold on the metal, so its binding includes that, and its first barriers aren't those of the whole molecule. Whether a search finds such a form is partly chance, and can make similar precursors' binding differ by over 2 eV. The precursor's carbon has no sink in the model's main runs, so any that stays shuts the face, and limits the growth by assumption. A lack of deposition by the precursor alone, or a window's upper end, is therefore no sign that it's stable. In the other limit, if its carbon can also become graphite with no barrier, which may be too easy, the precursor alone first goes on depositing at 50 °C in rev-vdW-DF2. Only bare C atoms and chains become graphite, so any other fragments can jam the face, and delay that by over 100 K.", "rev-vdW-DF2": 323.0, "r²SCAN+rVV10": 323.0, "optB88-vdW": 348.0, "RPBE": 723.0}], "agreement": {"margin": 25.0, "all methods but RPBE": {"on_each_member's_sign": {"agree": 7, "disagree": 0}, "on_each_pair's_order": {"agree": 2, "disagree": 2, "too_close_to_tell": 17}}, "all methods": {"on_each_member's_sign": {"agree": 7, "disagree": 0}, "on_each_pair's_order": {"agree": 2, "disagree": 2, "too_close_to_tell": 17}}, "rev-vdW-DF2 against r²SCAN+rVV10": {"on_each_member's_sign": {"agree": 7, "disagree": 0}, "on_each_pair's_order": {"agree": 2, "disagree": 0, "too_close_to_tell": 19}, "mean_difference": 25.0, "mean_absolute_difference_as_percent_of_the_mean_size": 9.1, "mean_absolute_difference_in_changes_between_members_as_percent_of_their_mean_size": 111.8}, "optB88-vdW against r²SCAN+rVV10": {"on_each_member's_sign": {"agree": 7, "disagree": 0}, "on_each_pair's_order": {"agree": 7, "disagree": 2, "too_close_to_tell": 12}, "mean_difference": 96.4, "mean_absolute_difference_as_percent_of_the_mean_size": 27.4, "mean_absolute_difference_in_changes_between_members_as_percent_of_their_mean_size": 241.2}}}, {"quantity": "the lowest temperature at which the precursor by itself goes on depositing if its carbon can also become graphite with no barrier, in K", "methods_and_checks": ["Our own mean-field simulations of thermal ALD on one face of the film, every 25 °C from 50 to 650 °C, with rate constants from plane-wave DFT: rev-vdW-DF2's structures and vibrations, and each functional's single points. Doses are 10 Pa of the precursor for 2 s and 100 Pa of each co-reactant for 10 s. optB88-vdW is close kin to rev-vdW-DF2, and RPBE has no dispersion, which can give a molecule a false barrier to landing. The model has only the film's own surface and buries free carbon only where a quantity says so, so it can miss the decomposition that ends a real window. It assumes that by-products never return, so that an uphill cycle can run, that a dose of Si or B limits itself, and that just one layer of a compound film can react in a cycle, and mixes freely. It also assumes that H and a co-reactant's own species don't crowd the precursor's, though in DFT's layers they do. Many windows rest on that, so a note gives rev-vdW-DF2's value with shared crowding where it differs. Each cycle has its own list of steps, whose choice can change a carbon-bearing precursor's growth hundreds of times, and decide whether there is any. A full layer can jam, since a step's products need their whole size in it, which can give a false lack of growth. Growth can be very sensitive to those sizes: making one residue 7% smaller cut one cycle's a hundredfold, and giving fragments that differ only in H their own sizes, in place of one, moved some onsets by over 200 K, in several functionals alike. Growth counts as the film's where it's near its composition, the precursor doesn't go on depositing with its residues, and no one foreign solid stays favoured, with over one atom a nm² of its foreign elements on the face, through all the doses (in unlimited growth, the precursor's) of the last cycle, or of most of the last ones where they swing. One usually is after some dose, so a real film may be impure. Growth doesn't count as self-limited where a longer dose of the precursor, or of a co-reactant with Al or Zn, was found to raise the deposit steeply, to several layers. All four functionals put every checked deposition from a halide, a carbonyl or RuO4 too far uphill, by about half of its enthalpy's mean size, so a lack of growth, or etching, may be false even where they agree. This model missed our pass mark against published processes (70% of each outcome right, and temperatures within 50 K, better than guessing their median and 75% in order). So did an earlier version, whose cases guided its changes. It ran at its own doses, on flat faces, and is fitted to no case, but wasn't built blind to any. Growth counted, self-limited or not, at any temperature that the paper tried, unless one foreign solid stayed favoured. The figures are rev-vdW-DF2's. Its new cases are too few for a pass. Of 6 processes that grew the metal, it grew it in 3, but all of those are just old cases with one more dose. In 6 that grew an oxide or a nitride, it grew no metal, but nothing else either. For 7 precursors, its temperatures of decomposition were a mean 219 K from the published ones (42% of the absolute temperature; +162 K with its sign), or 120 K (23%; +40 K) if their carbon can become graphite, against 85 K for guessing their median. Many of the published ones are only upper bounds, and one is disputed. On the old cases, which are no test of the changes, it grew the metal in 19 of the 24 that did (RPBE in 4, and rev-vdW-DF2 in 2 if every adsorbate crowds every other), and wrongly in 3 of the 11 that didn't. It was off by 78 K (16%; +58 K) in 18 lowest reported temperatures of growth, against 47 K for guessing, and by 267 K (50%; +255 K) in 8 of decomposition, or 126 K (24%; +37 K) with graphite, against 86 K. Temperatures outside 50 to 650 °C count as those ends, and without graphite 9 of the 15 precursors didn't decompose below 650 °C. Most of the processes that grew the metal burn the ligands of Ru, Rh or Ir, and none confirms the model's growth from a chloride, or of a silicide or an aluminide. The model also missed our pass mark on published processes for Co, Cu, Ni, Pt, W and four nitrides, with no silicide or aluminide among them. They were listed beforehand, but the model was then changed after runs on closely related cycles, and a few weren't calculated. In rev-vdW-DF2 it grew the metal in 13 of 15 that did (7 if every adsorbate crowds every other, and 4 in RPBE), though two of those were only a Cu precursor's own decomposition. The count stayed at 13 until more of nitrogen's steps were added, which made it 14, but that came after these results had been seen, so the gain is no test. It grew the metal in just 2 of 12 more that had been set aside as poorer tests. It grew a conducting nitride in 2 of 10 that did, and only from 450 °C. Of 28 that gave an oxide, another nitride or nothing, it wrongly grew the conductor in 11 (4 with that crowding), and nothing in 14. With O₂ or O₃ as the only co-reactant, all 12 processes of Co, Cu, Ni and W really gave oxides, but it gave the metal in 7. It was off by a mean 122 K (23% of the absolute temperature; +89 K with its sign) in 11 lowest reported temperatures of growth, most of all on the nitrides, against 79 K for guessing their median. In 11 temperatures of decomposition, many only bounds and none on Cu or Ni, it was off by 264 K (51%; +264 K), or 135 K (26%; +84 K) with graphite, against 66 K. Those figures count as 650 °C the 2 that didn't grow below that, and the 7 that didn't decompose (1 with graphite)."], "members": [{"member": "Cu(P(CH3)3)(acac)", "note": "No temperature can be given in RPBE. Perhaps lower in rev-vdW-DF2, r²SCAN+rVV10 and optB88-vdW. The precursor's carbon has no sink in the model's main runs, so any that stays shuts the face, and limits the growth by assumption. A lack of deposition by the precursor alone, or a window's upper end, is therefore no sign that it's stable. In the other limit, if its carbon can also become graphite with no barrier, which may be too easy, the precursor alone first goes on depositing at 50 °C in rev-vdW-DF2. Only bare C atoms and chains become graphite, so any other fragments can jam the face, and delay that by over 100 K.", "rev-vdW-DF2": 323.0, "r²SCAN+rVV10": 323.0, "optB88-vdW": 323.0}, {"member": "Cu(acac)2", "note": "No temperature can be given in RPBE. With shared crowding, 748 K. As the precursor lands, a ligand already lets go of much of its hold on the metal, so its binding includes that, and its first barriers aren't those of the whole molecule. Whether a search finds such a form is partly chance, and can make similar precursors' binding differ by over 2 eV. The precursor's carbon has no sink in the model's main runs, so any that stays shuts the face, and limits the growth by assumption. A lack of deposition by the precursor alone, or a window's upper end, is therefore no sign that it's stable. In the other limit, if its carbon can also become graphite with no barrier, which may be too easy, the precursor alone first goes on depositing at 450 °C in rev-vdW-DF2. Only bare C atoms and chains become graphite, so any other fragments can jam the face, and delay that by over 100 K.", "rev-vdW-DF2": 723.0, "r²SCAN+rVV10": 723.0, "optB88-vdW": 723.0}, {"member": "Cu(dmap)2", "note": "No temperature can be given in RPBE. Perhaps lower in rev-vdW-DF2, r²SCAN+rVV10 and optB88-vdW. Its outcome depends on steps whose tops weren't found. Published ALD with this precursor runs at 80 to 175 °C, so any deposition by itself there, and the unlimited growth that follows from it, are probably false. As the precursor lands, a ligand already lets go of much of its hold on the metal, so its binding includes that, and its first barriers aren't those of the whole molecule. Whether a search finds such a form is partly chance, and can make similar precursors' binding differ by over 2 eV. The precursor's carbon has no sink in the model's main runs, so any that stays shuts the face, and limits the growth by assumption. A lack of deposition by the precursor alone, or a window's upper end, is therefore no sign that it's stable. In the other limit, if its carbon can also become graphite with no barrier, which may be too easy, the precursor alone first goes on depositing at 50 °C in rev-vdW-DF2. Only bare C atoms and chains become graphite, so any other fragments can jam the face, and delay that by over 100 K.", "rev-vdW-DF2": 323.0, "r²SCAN+rVV10": 323.0, "optB88-vdW": 323.0}, {"member": "Cu(hfac)(cod)", "note": "No temperature can be given in RPBE. Perhaps lower in rev-vdW-DF2, r²SCAN+rVV10 and optB88-vdW. As the precursor lands, a ligand already lets go of much of its hold on the metal, so its binding includes that, and its first barriers aren't those of the whole molecule. Whether a search finds such a form is partly chance, and can make similar precursors' binding differ by over 2 eV. The precursor's carbon has no sink in the model's main runs, so any that stays shuts the face, and limits the growth by assumption. A lack of deposition by the precursor alone, or a window's upper end, is therefore no sign that it's stable. In the other limit, if its carbon can also become graphite with no barrier, which may be too easy, the precursor alone first goes on depositing at 50 °C in rev-vdW-DF2. Only bare C atoms and chains become graphite, so any other fragments can jam the face, and delay that by over 100 K.", "rev-vdW-DF2": 323.0, "r²SCAN+rVV10": 323.0, "optB88-vdW": 323.0}, {"member": "Cu(hfac)(vtms)", "note": "No temperature can be given in rev-vdW-DF2, r²SCAN+rVV10, optB88-vdW and RPBE. The precursor's carbon has no sink in the model's main runs, so any that stays shuts the face, and limits the growth by assumption. A lack of deposition by the precursor alone, or a window's upper end, is therefore no sign that it's stable. In the other limit, if its carbon can also become graphite with no barrier, which may be too easy, the precursor alone still stops up to 650 °C in rev-vdW-DF2. Other residues, or fragments that don't reach bare C, can still shut the face, so that is no sign of stability either."}, {"member": "Cu(hfac)2", "note": "No temperature can be given in rev-vdW-DF2, r²SCAN+rVV10, optB88-vdW and RPBE. As the precursor lands, a ligand already lets go of much of its hold on the metal, so its binding includes that, and its first barriers aren't those of the whole molecule. Whether a search finds such a form is partly chance, and can make similar precursors' binding differ by over 2 eV. The precursor's carbon has no sink in the model's main runs, so any that stays shuts the face, and limits the growth by assumption. A lack of deposition by the precursor alone, or a window's upper end, is therefore no sign that it's stable. In the other limit, if its carbon can also become graphite with no barrier, which may be too easy, the precursor alone still stops up to 650 °C in rev-vdW-DF2. Other residues, or fragments that don't reach bare C, can still shut the face, so that is no sign of stability either."}, {"member": "[Cu(Me-amd)]2", "note": "As the precursor lands, a ligand already lets go of much of its hold on the metal, so its binding includes that, and its first barriers aren't those of the whole molecule. Whether a search finds such a form is partly chance, and can make similar precursors' binding differ by over 2 eV. The precursor's carbon has no sink in the model's main runs, so any that stays shuts the face, and limits the growth by assumption. A lack of deposition by the precursor alone, or a window's upper end, is therefore no sign that it's stable. In the other limit, if its carbon can also become graphite with no barrier, which may be too easy, the precursor alone first goes on depositing at 125 °C in rev-vdW-DF2. Only bare C atoms and chains become graphite, so any other fragments can jam the face, and delay that by over 100 K.", "rev-vdW-DF2": 398.0, "r²SCAN+rVV10": 348.0, "optB88-vdW": 398.0, "RPBE": 698.0}, {"member": "[Cu(iPr-amd)]2", "note": "No temperature can be given in RPBE. Perhaps lower in rev-vdW-DF2, r²SCAN+rVV10 and optB88-vdW. As the precursor lands, a ligand already lets go of much of its hold on the metal, so its binding includes that, and its first barriers aren't those of the whole molecule. Whether a search finds such a form is partly chance, and can make similar precursors' binding differ by over 2 eV. The precursor's carbon has no sink in the model's main runs, so any that stays shuts the face, and limits the growth by assumption. A lack of deposition by the precursor alone, or a window's upper end, is therefore no sign that it's stable. In the other limit, if its carbon can also become graphite with no barrier, which may be too easy, the precursor alone first goes on depositing at 50 °C in rev-vdW-DF2. Only bare C atoms and chains become graphite, so any other fragments can jam the face, and delay that by over 100 K.", "rev-vdW-DF2": 323.0, "r²SCAN+rVV10": 323.0, "optB88-vdW": 323.0}], "agreement": {"margin": 25.0, "all methods but RPBE": {"on_each_member's_sign": {"agree": 6, "disagree": 0}, "on_each_pair's_order": {"agree": 5, "disagree": 0, "too_close_to_tell": 10}}, "all methods": {"on_each_member's_sign": {"agree": 6, "disagree": 0}, "on_each_pair's_order": {"agree": 5, "disagree": 0, "too_close_to_tell": 10}}, "r²SCAN+rVV10 against rev-vdW-DF2": {"on_each_member's_sign": {"agree": 6, "disagree": 0}, "on_each_pair's_order": {"agree": 5, "disagree": 0, "too_close_to_tell": 10}, "mean_difference": -8.33, "mean_absolute_difference_as_percent_of_the_mean_size": 2.1, "mean_absolute_difference_in_changes_between_members_as_percent_of_their_mean_size": 11.2}, "optB88-vdW against rev-vdW-DF2": {"on_each_member's_sign": {"agree": 6, "disagree": 0}, "on_each_pair's_order": {"agree": 9, "disagree": 0, "too_close_to_tell": 6}, "mean_difference": 0.0, "mean_absolute_difference_as_percent_of_the_mean_size": 0.0, "mean_absolute_difference_in_changes_between_members_as_percent_of_their_mean_size": 0.0}}}, {"quantity": "the width of the film's window of self-limited growth up to 400 °C, in K (25 for each temperature in it)", "methods_and_checks": ["Our own mean-field simulations of thermal ALD on one face of the film, every 25 °C from 50 to 650 °C, with rate constants from plane-wave DFT: rev-vdW-DF2's structures and vibrations, and each functional's single points. Doses are 10 Pa of the precursor for 2 s and 100 Pa of each co-reactant for 10 s. optB88-vdW is close kin to rev-vdW-DF2, and RPBE has no dispersion, which can give a molecule a false barrier to landing. The model has only the film's own surface and buries free carbon only where a quantity says so, so it can miss the decomposition that ends a real window. It assumes that by-products never return, so that an uphill cycle can run, that a dose of Si or B limits itself, and that just one layer of a compound film can react in a cycle, and mixes freely. It also assumes that H and a co-reactant's own species don't crowd the precursor's, though in DFT's layers they do. Many windows rest on that, so a note gives rev-vdW-DF2's value with shared crowding where it differs. Each cycle has its own list of steps, whose choice can change a carbon-bearing precursor's growth hundreds of times, and decide whether there is any. A full layer can jam, since a step's products need their whole size in it, which can give a false lack of growth. Growth can be very sensitive to those sizes: making one residue 7% smaller cut one cycle's a hundredfold, and giving fragments that differ only in H their own sizes, in place of one, moved some onsets by over 200 K, in several functionals alike. Growth counts as the film's where it's near its composition, the precursor doesn't go on depositing with its residues, and no one foreign solid stays favoured, with over one atom a nm² of its foreign elements on the face, through all the doses (in unlimited growth, the precursor's) of the last cycle, or of most of the last ones where they swing. One usually is after some dose, so a real film may be impure. Growth doesn't count as self-limited where a longer dose of the precursor, or of a co-reactant with Al or Zn, was found to raise the deposit steeply, to several layers. All four functionals put every checked deposition from a halide, a carbonyl or RuO4 too far uphill, by about half of its enthalpy's mean size, so a lack of growth, or etching, may be false even where they agree. This model missed our pass mark against published processes (70% of each outcome right, and temperatures within 50 K, better than guessing their median and 75% in order). So did an earlier version, whose cases guided its changes. It ran at its own doses, on flat faces, and is fitted to no case, but wasn't built blind to any. Growth counted, self-limited or not, at any temperature that the paper tried, unless one foreign solid stayed favoured. The figures are rev-vdW-DF2's. Its new cases are too few for a pass. Of 6 processes that grew the metal, it grew it in 3, but all of those are just old cases with one more dose. In 6 that grew an oxide or a nitride, it grew no metal, but nothing else either. For 7 precursors, its temperatures of decomposition were a mean 219 K from the published ones (42% of the absolute temperature; +162 K with its sign), or 120 K (23%; +40 K) if their carbon can become graphite, against 85 K for guessing their median. Many of the published ones are only upper bounds, and one is disputed. On the old cases, which are no test of the changes, it grew the metal in 19 of the 24 that did (RPBE in 4, and rev-vdW-DF2 in 2 if every adsorbate crowds every other), and wrongly in 3 of the 11 that didn't. It was off by 78 K (16%; +58 K) in 18 lowest reported temperatures of growth, against 47 K for guessing, and by 267 K (50%; +255 K) in 8 of decomposition, or 126 K (24%; +37 K) with graphite, against 86 K. Temperatures outside 50 to 650 °C count as those ends, and without graphite 9 of the 15 precursors didn't decompose below 650 °C. Most of the processes that grew the metal burn the ligands of Ru, Rh or Ir, and none confirms the model's growth from a chloride, or of a silicide or an aluminide. The model also missed our pass mark on published processes for Co, Cu, Ni, Pt, W and four nitrides, with no silicide or aluminide among them. They were listed beforehand, but the model was then changed after runs on closely related cycles, and a few weren't calculated. In rev-vdW-DF2 it grew the metal in 13 of 15 that did (7 if every adsorbate crowds every other, and 4 in RPBE), though two of those were only a Cu precursor's own decomposition. The count stayed at 13 until more of nitrogen's steps were added, which made it 14, but that came after these results had been seen, so the gain is no test. It grew the metal in just 2 of 12 more that had been set aside as poorer tests. It grew a conducting nitride in 2 of 10 that did, and only from 450 °C. Of 28 that gave an oxide, another nitride or nothing, it wrongly grew the conductor in 11 (4 with that crowding), and nothing in 14. With O₂ or O₃ as the only co-reactant, all 12 processes of Co, Cu, Ni and W really gave oxides, but it gave the metal in 7. It was off by a mean 122 K (23% of the absolute temperature; +89 K with its sign) in 11 lowest reported temperatures of growth, most of all on the nitrides, against 79 K for guessing their median. In 11 temperatures of decomposition, many only bounds and none on Cu or Ni, it was off by 264 K (51%; +264 K), or 135 K (26%; +84 K) with graphite, against 66 K. Those figures count as 650 °C the 2 that didn't grow below that, and the 7 that didn't decompose (1 with graphite)."], "members": [{"member": "Cu(P(CH3)3)(acac)", "note": "The precursor's carbon has no sink in the model's main runs, so any that stays shuts the face, and limits the growth by assumption. A lack of deposition by the precursor alone, or a window's upper end, is therefore no sign that it's stable. In the other limit, if its carbon can also become graphite with no barrier, which may be too easy, the precursor alone first goes on depositing at 50 °C in rev-vdW-DF2. Only bare C atoms and chains become graphite, so any other fragments can jam the face, and delay that by over 100 K. Growth counts as self-limited at 175 °C in optB88-vdW, though it's unlimited at a lower temperature. Only thresholds tell the two apart, so it may still rise in step with the dose. ", "rev-vdW-DF2": 0.0, "r²SCAN+rVV10": 0.0, "optB88-vdW": 0.0, "RPBE": 0.0}, {"member": "Cu(acac)2", "note": "As the precursor lands, a ligand already lets go of much of its hold on the metal, so its binding includes that, and its first barriers aren't those of the whole molecule. Whether a search finds such a form is partly chance, and can make similar precursors' binding differ by over 2 eV. The precursor's carbon has no sink in the model's main runs, so any that stays shuts the face, and limits the growth by assumption. A lack of deposition by the precursor alone, or a window's upper end, is therefore no sign that it's stable. In the other limit, if its carbon can also become graphite with no barrier, which may be too easy, the precursor alone first goes on depositing at 450 °C in rev-vdW-DF2. Only bare C atoms and chains become graphite, so any other fragments can jam the face, and delay that by over 100 K.", "rev-vdW-DF2": 0.0, "r²SCAN+rVV10": 0.0, "optB88-vdW": 0.0, "RPBE": 0.0}, {"member": "Cu(dmap)2", "note": "Its outcome depends on steps whose tops weren't found. Published ALD with this precursor runs at 80 to 175 °C, so any deposition by itself there, and the unlimited growth that follows from it, are probably false. As the precursor lands, a ligand already lets go of much of its hold on the metal, so its binding includes that, and its first barriers aren't those of the whole molecule. Whether a search finds such a form is partly chance, and can make similar precursors' binding differ by over 2 eV. The precursor's carbon has no sink in the model's main runs, so any that stays shuts the face, and limits the growth by assumption. A lack of deposition by the precursor alone, or a window's upper end, is therefore no sign that it's stable. In the other limit, if its carbon can also become graphite with no barrier, which may be too easy, the precursor alone first goes on depositing at 50 °C in rev-vdW-DF2. Only bare C atoms and chains become graphite, so any other fragments can jam the face, and delay that by over 100 K.", "rev-vdW-DF2": 0.0, "r²SCAN+rVV10": 0.0, "optB88-vdW": 0.0, "RPBE": 0.0}, {"member": "Cu(hfac)(cod)", "note": "As the precursor lands, a ligand already lets go of much of its hold on the metal, so its binding includes that, and its first barriers aren't those of the whole molecule. Whether a search finds such a form is partly chance, and can make similar precursors' binding differ by over 2 eV. The precursor's carbon has no sink in the model's main runs, so any that stays shuts the face, and limits the growth by assumption. A lack of deposition by the precursor alone, or a window's upper end, is therefore no sign that it's stable. In the other limit, if its carbon can also become graphite with no barrier, which may be too easy, the precursor alone first goes on depositing at 50 °C in rev-vdW-DF2. Only bare C atoms and chains become graphite, so any other fragments can jam the face, and delay that by over 100 K. Growth counts as self-limited at 225 °C in optB88-vdW, though it's unlimited at a lower temperature. Only thresholds tell the two apart, so it may still rise in step with the dose.", "rev-vdW-DF2": 0.0, "r²SCAN+rVV10": 0.0, "optB88-vdW": 0.0, "RPBE": 0.0}, {"member": "Cu(hfac)(vtms)", "note": "The precursor's carbon has no sink in the model's main runs, so any that stays shuts the face, and limits the growth by assumption. A lack of deposition by the precursor alone, or a window's upper end, is therefore no sign that it's stable. In the other limit, if its carbon can also become graphite with no barrier, which may be too easy, the precursor alone still stops up to 650 °C in rev-vdW-DF2. Other residues, or fragments that don't reach bare C, can still shut the face, so that is no sign of stability either.", "rev-vdW-DF2": 0.0, "r²SCAN+rVV10": 0.0, "optB88-vdW": 0.0, "RPBE": 0.0}, {"member": "Cu(hfac)2", "note": "As the precursor lands, a ligand already lets go of much of its hold on the metal, so its binding includes that, and its first barriers aren't those of the whole molecule. Whether a search finds such a form is partly chance, and can make similar precursors' binding differ by over 2 eV. The precursor's carbon has no sink in the model's main runs, so any that stays shuts the face, and limits the growth by assumption. A lack of deposition by the precursor alone, or a window's upper end, is therefore no sign that it's stable. In the other limit, if its carbon can also become graphite with no barrier, which may be too easy, the precursor alone still stops up to 650 °C in rev-vdW-DF2. Other residues, or fragments that don't reach bare C, can still shut the face, so that is no sign of stability either.", "rev-vdW-DF2": 0.0, "r²SCAN+rVV10": 0.0, "optB88-vdW": 0.0, "RPBE": 0.0}, {"member": "[Cu(Me-amd)]2", "note": "As the precursor lands, a ligand already lets go of much of its hold on the metal, so its binding includes that, and its first barriers aren't those of the whole molecule. Whether a search finds such a form is partly chance, and can make similar precursors' binding differ by over 2 eV. The precursor's carbon has no sink in the model's main runs, so any that stays shuts the face, and limits the growth by assumption. A lack of deposition by the precursor alone, or a window's upper end, is therefore no sign that it's stable. In the other limit, if its carbon can also become graphite with no barrier, which may be too easy, the precursor alone first goes on depositing at 125 °C in rev-vdW-DF2. Only bare C atoms and chains become graphite, so any other fragments can jam the face, and delay that by over 100 K.", "rev-vdW-DF2": 0.0, "r²SCAN+rVV10": 0.0, "optB88-vdW": 0.0, "RPBE": 0.0}, {"member": "[Cu(iPr-amd)]2", "note": "As the precursor lands, a ligand already lets go of much of its hold on the metal, so its binding includes that, and its first barriers aren't those of the whole molecule. Whether a search finds such a form is partly chance, and can make similar precursors' binding differ by over 2 eV. The precursor's carbon has no sink in the model's main runs, so any that stays shuts the face, and limits the growth by assumption. A lack of deposition by the precursor alone, or a window's upper end, is therefore no sign that it's stable. In the other limit, if its carbon can also become graphite with no barrier, which may be too easy, the precursor alone first goes on depositing at 50 °C in rev-vdW-DF2. Only bare C atoms and chains become graphite, so any other fragments can jam the face, and delay that by over 100 K.", "rev-vdW-DF2": 0.0, "r²SCAN+rVV10": 0.0, "optB88-vdW": 0.0, "RPBE": 0.0}, {"member": "[CuCl]3", "note": "For this halide the functionals may err downhill. rev-vdW-DF2's enthalpy of 1/4 [CuCl]4(g) → Cu(s) + 1/2 Cl2(g) at 25 °C is 0.72 eV, 28% under ωB97M-V's 1.00 (which uses the metal's measured sublimation), and optB88-vdW's is near it. So their growth, above all by the precursor alone, may be false or begin too cold. In rev-vdW-DF2 CuCl's dose is over 10,000 times its vapour pressure at 50 °C, so it would probably just condense there. The model doesn't let it, so any growth there may be false. At 175 to 400 °C in rev-vdW-DF2; 325 to 400 °C in r²SCAN+rVV10; 100 to 400 °C in optB88-vdW; 150 to 325 °C in RPBE growth counts as unlimited only because it's over 30 atoms a nm². It may be saturated, since one layer of Si or B can reduce about 70. Growth counts as self-limited at 350 to 650 °C in RPBE, though it's unlimited at a lower temperature. Only thresholds tell the two apart, so it may still rise in step with the dose.", "rev-vdW-DF2": 0.0, "r²SCAN+rVV10": 0.0, "optB88-vdW": 0.0, "RPBE": 75.0}, {"member": "[CuI]3", "note": "For this halide the functionals may err downhill. rev-vdW-DF2's enthalpy of 1/4 [CuI]4(g) → Cu(s) + 1/2 I2(g) at 25 °C is 0.16 eV, 62% under ωB97M-V's 0.42 (which uses the metal's measured sublimation), and optB88-vdW's is near it. So their growth, above all by the precursor alone, may be false or begin too cold. In rev-vdW-DF2 CuI's dose is over 10,000 times its vapour pressure at 50 to 175 °C, so it would probably just condense there. The model doesn't let it, so any growth there may be false.", "rev-vdW-DF2": 0.0, "r²SCAN+rVV10": 0.0, "optB88-vdW": 75.0, "RPBE": 0.0}], "agreement": {"margin": 25.0, "all methods but RPBE": {"on_each_member's_sign": {"agree": 0, "disagree": 0, "too_close_to_tell": 10}, "on_each_pair's_order": {"agree": 0, "disagree": 0, "too_close_to_tell": 45}}, "all methods": {"on_each_member's_sign": {"agree": 0, "disagree": 0, "too_close_to_tell": 10}, "on_each_pair's_order": {"agree": 0, "disagree": 1, "too_close_to_tell": 44}}, "r²SCAN+rVV10 against rev-vdW-DF2": {"on_each_member's_sign": {"agree": 0, "disagree": 0, "too_close_to_tell": 10}, "on_each_pair's_order": {"agree": 0, "disagree": 0, "too_close_to_tell": 45}, "mean_difference": 0.0, "mean_absolute_difference_as_percent_of_the_mean_size": null, "mean_absolute_difference_in_changes_between_members_as_percent_of_their_mean_size": null}, "optB88-vdW against rev-vdW-DF2": {"on_each_member's_sign": {"agree": 0, "disagree": 0, "too_close_to_tell": 10}, "on_each_pair's_order": {"agree": 0, "disagree": 0, "too_close_to_tell": 45}, "mean_difference": 7.5, "mean_absolute_difference_as_percent_of_the_mean_size": null, "mean_absolute_difference_in_changes_between_members_as_percent_of_their_mean_size": null}, "RPBE against rev-vdW-DF2": {"on_each_member's_sign": {"agree": 0, "disagree": 0, "too_close_to_tell": 10}, "on_each_pair's_order": {"agree": 0, "disagree": 0, "too_close_to_tell": 45}, "mean_difference": 7.5, "mean_absolute_difference_as_percent_of_the_mean_size": null, "mean_absolute_difference_in_changes_between_members_as_percent_of_their_mean_size": null}}}]}